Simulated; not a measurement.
{"formula": "BaNi2As4", "space_group": "I4/mmm", "property": "orbital make-up of the electronic states", "method": {"name": "r²SCAN, with Löwdin's projections of the states", "program": "our DFT code", "known_error": "In our tests on 61 crystals, our DFT code and VASP agreed within 0.05 eV on a centre and 1 point on a share nine times in ten, but another choice of orbitals often changes a share by 10 to 60% of itself, and typically moves a centre by 0.1 eV, or by 0.3 for an early metal's d and 0.7 for a metal's p."}, "notes": ["Our DFT code projects the states on free atoms' orbitals, made orthogonal by Löwdin's method, and our own script averages over energy, so counts and shares are approximate.", "A shell's centre is the mean energy of the middle 80% of its filled states, over all its element's atoms, and its marks are the means around their 10% and 90% points. Its count includes its share of the bonds, so a formally empty shell has one too.", "Energies are from the Fermi level, and states are counted down to −12 eV, or −17 for Ba 5p, As 4s and As 4p. A shell may have gaps between its marks, so its centre is a mean and needn't be a level. Weight in a distant band can pull a mark far out, and the centre too.", "Densities of states are of both spins, and are converged to about 5%, except beside narrow peaks and in dips. Those at the Fermi level are averaged over about 0.1 eV, so beside a steep edge they take in its tail.", "The rest of the states lies in shells that aren't named, such as most elements' outer s, or in no orbital, as between the atoms. Most metals' empty p shells aren't projected on, so their neighbours' counts and shares take in part of that weight.", "The empty d shell of Ba is projected on for the shares, and not for the counts.", "The d shell of Ba is wide enough to take in part of the neighbours' states, so its weight at the Fermi level can be too high.", "These states are calculated without spin–orbit coupling, which would split Ba 5p."], "caution": "The crystal's structure or ground state is in some doubt; see the notes after the results.", "values": {"filled_shells": {"Ba 5p": {"electrons_per_atom": 6.0, "centre_eV": -14.02, "lower_mark_eV": -14.6, "upper_mark_eV": -13.1}, "Ni 3d": {"electrons_per_atom": 8.9, "centre_eV": -2.21, "lower_mark_eV": -3.9, "upper_mark_eV": -0.8}, "As 4s": {"electrons_per_atom": 1.7, "centre_eV": -11.62, "lower_mark_eV": -14.3, "upper_mark_eV": -6.4}, "As 4p": {"electrons_per_atom": 3.7, "centre_eV": -3.99, "lower_mark_eV": -7.9, "upper_mark_eV": -1.1}}, "states_at_the_fermi_level_per_eV_per_atom": 0.39, "mean_states_per_eV_per_atom_in_ranges_from_the_fermi_level": {"−1.5 to 0 eV": 0.69, "−0.3 to 0 eV": 0.46, "0 to 0.3 eV": 0.36, "0 to 1.5 eV": 0.49}, "shares_at_the_fermi_level_percent": {"As 4p": 44, "Ni 3d": 41, "Ba 5d": 5, "As 4s": 3, "the rest": 7}, "states_at_the_fermi_level_per_eV_per_atom_of_its_element": {"Ba 5d": 0.14, "Ni 3d": 0.56, "As 4s": 0.021, "As 4p": 0.3}}, "structure": {"cell": {"a": 7.018, "c": 5.991}, "sites": [["Ba", "2a", 0, 0, 0], ["Ni", "4d", 0, 0.5, 0.25], ["As", "8j", 0.2471, 0.5, 0]], "relaxed_in": "r²SCAN", "starting_structure": "a guess, made by putting other elements into another crystal's structure, and relaxing or resizing it with learned potentials"}, "ground_state": {"method": "r²SCAN", "program": "our DFT code", "energy_above_hull_meV_per_atom": 61, "magnetic_order": "none"}, "notes_on_the_results": {"notes": ["Within 1.5 eV of the Fermi level the density of states, per eV and atom and averaged over about 0.1 eV, is highest (1.26) at −1.45 eV. It stays above half of that from −1.63 to −1.07 eV, which reaches beyond those 1.5 eV. Within 1.5 eV of the Fermi level it is lowest (0.32) at +0.35 eV.", "The remaining notes are on the crystal's structure and ground state.", "Another structure of this formula, one built by analogy with a form of BaNi₂P₄, in space group Immm, lies 7 meV per atom below the crystal."]}, "run_times": {"this_property": ["Our DFT code, r²SCAN single point with density of states, 2 runs (7 atoms, 8×8×8 k-mesh, 15×15×15 k-mesh for the density of states): 21 to 40 s each on 16 vCPUs (Intel Xeon).", "Of these, the runs added for the analysis of the shells (methods run: r²SCAN) used 11 vCPU-minutes.", "Of these, the runs added for the analysis of the Fermi level (methods run: r²SCAN) used 5.6 vCPU-minutes.", "A calculation may also rest on runs that weren't added for it."]}}